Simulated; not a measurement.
{"formula": "Ti5Sn3As", "space_group": "P6_3/mcm", "property": "Bader charges", "method": {"name": "r²SCAN, with Bader's analysis of the density", "program": "our DFT code", "known_error": "In our tests on over 100 crystals, our DFT code's and VASP's mean charges of an element differed by 0.01 e in the median, and by about 0.3 e at most, in perchlorates, where our DFT code's match a calculation with all the electrons."}, "notes": ["Sites are numbered by element in the order of the structure's list, and are given only where an element's atoms differ by 0.05 e or more.", "A Bader charge is not an oxidation state: in a salt it's usually smaller, and in an alloy it also counts how the atoms share the space.", "Our own script averages the atoms' charges, and gives any maximum of the density on a bond between two like atoms of a non-metal or metalloid to those atoms.", "Electrons between the atoms, as in an electride, count as an atom's unless the density has a maximum there.", "The values leave out spin–orbit coupling."], "structure": {"cell": {"a": 8.219, "c": 5.59}, "sites": [["Ti", "4d", "1/3", "2/3", 0], ["Ti", "6g", 0.2605, 0, 0.25], ["Sn", "6g", 0.6027, 0, 0.25], ["As", "2b", 0, 0, 0]], "relaxed_in": "r²SCAN", "starting_structure": "a guess, made by putting other elements into another crystal's structure, and relaxing or resizing it with learned potentials"}, "values": {"mean_charges_e": {"Ti": 1.12, "Sn": -1.43, "As": -1.31}, "charges_of_unlike_sites_e": {"Ti1": 0.99, "Ti2": 1.21}, "mean_basin_volumes_Å3": {"Ti": 12.1, "Sn": 27.5, "As": 20.6}}, "ground_state": {"method": "r²SCAN", "program": "our DFT code", "energy_above_hull_meV_per_atom": 0, "magnetic_order": "none"}, "run_times": {"this_property": ["Our DFT code, r²SCAN single point with Bader charges (18 atoms, 324 k-points): 56 s on 4 vCPUs (Intel Xeon)."]}}